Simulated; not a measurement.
{"reaction": "Nb((CH3)3CN)(N(CH3)2)3 + (CH3)3CNH2 → Nb((CH3)3CNH)((CH3)3CN)(N(CH3)2)2 + HN(CH3)2", "what": "Protolysis in the gas: the (CH3)3CNH of (CH3)3CNH2 takes the place of N(CH3)2 on Nb, and that leaves with its H.", "abbreviations": {"(CH3)3CN": "tert-butylimido, bound by N"}, "about": "One reaction of two uncharged molecules in the gas. The first is a precursor for atomic layer or chemical vapour deposition, a fragment of one or the product of its earlier exchanges, and the other a co-reactant, etchant, by-product or radical that it may meet. Such reactions run where doses overlap, and are only analogues of those on a surface. The reaction was listed by rule, so the same pair may react faster in another way, and its molecules may never have been made. Each is taken as a monomer, though some, such as BH3 and many of Al's, dimerise. Formulas show which atoms are joined, and no multiple bonds.", "method": {"program": "PySCF 2.15.1, in Gaussian basis sets with density fitting. Elements beyond Kr have scalar-relativistic core potentials, and lighter ones no relativity.", "search": "The learned potential OrbMol-v2 searched each molecule's shapes, conformers and spins. It sought the path from random guesses with the bonds half made, and by drawing the free molecules together, and followed each saddle down on both sides. Isomers of one complex are taken to interconvert freely.", "structures": "The lowest few forms of each molecule and the lowest path's saddles were relaxed in ωB97X-D3(BJ), in def2-TZVP with def2-SVP on C and H. So were that path's intermediates, and the reactants' complex and the deepest one where the potential binds them by over 34 kJ/mol, in one whole spin. That functional also gave the harmonic vibrations (by finite differences), the dipoles, the Mayer bond orders and the Hirshfeld charges, whose free atoms are spherical, spin-restricted Hartree–Fock ones.", "energies": "Single points on those structures in def2-TZVPD, with no counterpoise correction. ωB97M-V is the main method, and each molecule has the spin that is lowest in it. Open shells are unrestricted, and so is a singlet saddle, pair's complex or molecule with a partly filled d shell, where ωB97X-D3(BJ) finds that lower. Those states were tested for stability only in that functional, from which the others start. The d⁰ molecules of Cr, Ru and Os were tested too, unless a doubt says otherwise, but are taken as open shells only where all four functionals prefer that by 8 kJ/mol or more, since exact exchange favours it. Other singlet molecules are restricted and untested. r²SCAN has no exact exchange, and usually puts barriers too low. Spin–orbit coupling is left out, but for the levels of free O, OH and halogen atoms, which are from separate first-order PBE0 runs in our DFT code.", "thermal_terms": "Ideal gases at 1 bar, of rigid rotors with unscaled harmonic vibrations, each in one conformer. The entropy of modes under about 100 cm⁻¹ is damped by Grimme's formula. All the methods share these terms.", "rates": "Transition-state theory from the free reactants over each saddle, with Eckart's tunnelling. That is in series with their meeting, as hard spheres 5 Å across, and with the products' parting, by detailed balance with such a meeting (or for a single product, with its falling apart at kT/h). They're forward rates, in the limit of high pressure, with any complex in a steady state. An error of 10 kJ/mol changes one eightfold at 300 °C. The shared entropies' error can be tenfold too, and isn't in the spread."}, "known_errors": ["Against measurements on small molecules, ωB97M-V missed three of our five marks. Its reaction enthalpies are off by 7 kJ/mol on average (8%) in 27 cases with no transition metal, which passed, and by 20 (24%) in 14 with one, which missed. Its 16 rates of abstraction are off threefold on average, which passed. Its 12 other rates are off twentyfold, and their changes between like cases by 106%, which missed. The worst are its only two of transition metals: Ti(NMe2)4 with NH3 is ten million times too slow, for no known reason, and Fe(CO)4 with H2, which changes spin, 20,000 times too fast. Its 20 activation energies are off by 7 kJ/mol (42%), which missed. In that order CCSD(T), which lacks that Ti case, is off by 6%, 16%, elevenfold, eightfold and 21%. Four more cases have no calculated rate. Nearly all the rates are of silanes and germanes, and none is of Mo, W, Ru, Rh or Ir, nor of an exchange between centres, a silylation, an addition to an oxo or a transfer of O.", "In 47 random cases with a rate, most of them small, a separate search from other random starts gave one over ten times higher in 1 (2%), by 300,000 times, and over ten times lower in 2.", "DFT refines only the potential's lowest saddle for a stage, unless that fails. "], "molecules": {"Nb((CH3)3CN)(N(CH3)2)3": {"spin": "singlet", "reacting_bonds": ["Nb–N 2.00 Å, order 0.85"], "charges_e": ["Nb +0.78"], "dipole_D": 0.88, "symmetry_number": 3}, "(CH3)3CNH2": {"spin": "singlet", "reacting_bonds": ["H–N 1.02 Å, order 0.99"], "dipole_D": 1.29, "symmetry_number": 1}, "Nb((CH3)3CNH)((CH3)3CN)(N(CH3)2)2": {"spin": "singlet", "reacting_bonds": ["Nb–N 2.02 Å, order 0.88"], "charges_e": ["Nb +0.78"], "dipole_D": 0.91, "symmetry_number": 1}, "HN(CH3)2": {"spin": "singlet", "reacting_bonds": ["H–N 1.01 Å, order 0.98"], "dipole_D": 1.07, "symmetry_number": 1}}, "reaction_enthalpy_at_298_K_kJ_mol": {"ωB97M-V": -1.7, "PW6B95-D3(BJ)": -1.5, "PBE0-D3(BJ)": -0.2, "r²SCAN-D4": 1.5, "range": "3.2 kJ/mol, of values near zero", "signs": "too near zero to tell"}, "of_which_zero_point_kJ_mol": -0.4, "reaction_entropy_at_298_K_J_mol_K": -1.3, "ωB97M-V_reaction_free_energy_at_1_bar_kJ_mol": {"100 °C": -0.7, "200 °C": 0.2, "300 °C": 1.2, "400 °C": 2.3}, "paths": [{"whole_spin": "singlet", "tries": 224, "path": "The lowest found. A lower one may exist.", "stages": [{"saddle_between": "the reactants' complex and the products' complex, by descents on the potential, whose saddle is like this one", "imaginary_mode_cm-1": "1300i", "enthalpy_over_the_free_reactants_at_298_K_kJ_mol": {"ωB97M-V": 14.1, "PW6B95-D3(BJ)": 16.3, "PBE0-D3(BJ)": 9.9, "r²SCAN-D4": 8.9, "range": "7.4 kJ/mol, 60% of their mean size", "signs": "agree"}, "of_which_zero_point_kJ_mol": -5.5, "entropy_at_298_K_J_mol_K": -203.4, "parting": ["Nb–N 2.26 Å, order 0.55", "H–N 1.29 Å, order 0.46"], "forming": ["Nb–N 2.29 Å, order 0.56", "H–N 1.29 Å, order 0.44"], "charge_on_the_first_reactants_atoms_e": 0.04, "structure_Å": "Nb 0.00 0.00 0.00; C 2.29 1.25 -3.02; H 2.05 0.23 -3.35; H 3.15 1.20 -2.33; H 2.59 1.85 -3.90; C 1.08 1.88 -2.32; C 1.44 3.29 -1.82; H 2.28 3.25 -1.11; H 0.58 3.74 -1.30; H 1.72 3.95 -2.66; C -0.11 1.95 -3.28; H 0.13 2.58 -4.15; H -0.99 2.38 -2.77; H -0.38 0.95 -3.63; N 0.71 1.06 -1.18; C -0.82 -1.77 -2.38; H 0.08 -1.29 -2.78; H -0.63 -2.87 -2.36; H -1.65 -1.61 -3.11; N -1.16 -1.25 -1.08; C -2.35 -1.86 -0.54; H -3.22 -1.70 -1.21; H -2.62 -1.42 0.44; H -2.24 -2.95 -0.40; C 2.52 -1.90 -0.78; H 3.03 -0.95 -1.02; H 2.09 -2.29 -1.72; H 3.28 -2.62 -0.43; N 1.50 -1.67 0.23; C 0.88 -2.90 0.68; H 0.16 -2.69 1.48; H 1.63 -3.61 1.09; H 0.33 -3.41 -0.13; C -1.93 2.35 0.70; H -3.04 2.34 0.66; H -1.63 3.08 1.48; H -1.55 2.71 -0.26; N -1.41 1.03 0.98; C -1.88 0.50 2.25; H -2.98 0.43 2.28; H -1.56 1.13 3.10; H -1.49 -0.52 2.42; C 1.48 2.58 2.13; H 1.07 2.76 1.13; H 0.64 2.58 2.85; H 2.14 3.42 2.39; C 2.22 1.24 2.18; C 3.35 1.24 1.14; H 4.04 2.08 1.30; H 3.93 0.30 1.21; H 2.93 1.31 0.13; C 2.82 1.03 3.58; H 2.02 1.04 4.35; H 3.54 1.83 3.83; H 3.34 0.07 3.64; N 1.30 0.13 1.88; H 1.74 -0.90 1.23; H 0.78 -0.09 2.71"}], "lowest_complexes_found": [{"what": "the reactants' complex", "enthalpy_over_the_free_reactants_at_298_K_kJ_mol": {"ωB97M-V": -36.7, "PW6B95-D3(BJ)": -33.6, "PBE0-D3(BJ)": -33.1, "r²SCAN-D4": -34.0, "range": "3.6 kJ/mol, 10% of their mean size", "signs": "agree"}, "entropy_at_298_K_J_mol_K": -189.0, "parting": ["Nb–N 2.03 Å, order 0.80", "H–N 1.02 Å, order 0.93"], "forming": ["Nb–N 2.45 Å, order 0.30", "H–N 2.56 Å, order 0.00"], "charge_on_the_first_reactants_atoms_e": -0.19}, {"what": "the products' complex", "enthalpy_over_the_free_reactants_at_298_K_kJ_mol": {"ωB97M-V": -34.8, "PW6B95-D3(BJ)": -29.9, "PBE0-D3(BJ)": -26.1, "r²SCAN-D4": -26.9, "range": "8.7 kJ/mol, 30% of their mean size", "signs": "agree"}, "entropy_at_298_K_J_mol_K": -191.7, "parting": ["Nb–N 2.52 Å, order 0.25", "H–N 2.81 Å, order 0.00"], "forming": ["Nb–N 2.06 Å, order 0.88", "H–N 1.02 Å, order 0.94"], "charge_on_the_first_reactants_atoms_e": 0.12}]}], "rates": {"°C": [100, 200, 300, 400], "log10_rate_constant_cm3_per_molecule_and_s": {"ωB97M-V": [-18.6, -18.2, -17.9, -17.6], "PW6B95-D3(BJ)": [-18.9, -18.4, -18.1, -17.8], "PBE0-D3(BJ)": [-18.0, -17.7, -17.5, -17.3], "r²SCAN-D4": [-17.9, -17.6, -17.4, -17.2], "range": [1.0, 0.8, 0.7, 0.6]}, "ωB97M-V_log10_chance_per_collision": [-9.1, -8.7, -8.4, -8.2], "ωB97M-V_limited_at_300_°C_by": "a saddle", "ωB97M-V_tunnelling_factor_at_the_highest_saddle": [2.9, 2.0, 1.7, 1.5]}, "run_times": ["search over shapes, conformers and spins, with the learned potential OrbMol-v2, 2 runs (42 to 48 atoms): 233 to 326 s each on 16 vCPUs (AMD EPYC).", "ωB97X-D3(BJ) relaxations and vibrations, and single points in four functionals, in PySCF, 2 runs (42 to 48 atoms): 8,097 to 15,549 s each on 32 vCPUs (AMD EPYC).", "search over shapes, conformers and spins, with the learned potential OrbMol-v2, 2 runs (10 to 16 atoms): 25 to 31 s each on 4 vCPUs (AMD EPYC).", "ωB97X-D3(BJ) relaxations and vibrations, and single points in four functionals, in PySCF, 2 runs (10 to 16 atoms): 95 to 340 s each on 4 vCPUs (AMD EPYC).", "search for a reaction's path, with the learned potential OrbMol-v2 (58 atoms): 4,987 s on 16 vCPUs (AMD EPYC).", "ωB97X-D3(BJ) saddle search and vibrations, and single points in four functionals, in PySCF (58 atoms): 34,605 s on 32 vCPUs (AMD EPYC).", "ωB97X-D3(BJ) relaxation of a complex, its vibrations, and single points in four functionals, in PySCF, 2 runs (58 atoms): 31,495 to 34,750 s each on 32 vCPUs (AMD EPYC).", "search for a reaction's path, with the learned potential OrbMol-v2 (58 atoms): 2,062 s on 32 vCPUs (Intel Xeon)."]}